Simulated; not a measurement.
{"what": "One Ar atom of 35 eV hits bare Si(100), with buckled dimers (p(2×2)), along the normal, as an ion from a plasma would", "aimed_at": "a point 0.1 Å from the highest Si atom", "series": "Other records change one of the energy, the projectile, the angle, the aim and the surface.", "method": "Born–Oppenheimer dynamics on r²SCAN forces from plane-wave PAW DFT in VASP, at a cutoff of 400 eV, with the PAW files Si_GW, H_GW and Ar_GW, the Γ point, Gaussian smearing of 0.08 eV and no dipole correction. Our script moved the atoms by velocity Verlet, with a varying time step. The slab was relaxed in r²SCAN, to forces of 0.04 eV/Å, and starts at rest, with no thermal or zero-point motion. The Ar arrives as a neutral atom with 35 eV far from the surface, and stands for an ion that has been neutralised on its way in. The atoms at the slab's back are on weak springs, with friction and a mass of at least 16 daltons, so that they take up the shock as a deep solid would. Atoms over 6.1 Å to the side of the first contact have a weaker friction, which takes up what would have spread sideways, unless the projectile has touched them or they're off their sites. Spin-polarised states are tried as atoms come loose. They're also tried every 70 steps while a bond is broken. If a trial's state is lower, and the atom or group that gains the moment is loose, that gets the difference back as motion, having been pulled back by too high a state. Otherwise the difference is lost. Whatever comes clear of the slab is taken out of the cell, and its energy is corrected for the rest of its way by calculating it and the slab apart. The run ends 60 fs after the last atom had 1 eV or was on its way out, or at a limit of time or steps. It goes on for up to 510 fs after the hardest collision while a halogen, or a projectile heavier than He, is driven in and most of the energy is potential, since it may then rebound. If a bond has changed, an atom other than H is over 2 Å from its place, or the slab has gained or lost an atom, it's then relaxed with its back held, which is a sudden quench. Any fall to another spin state that VASP made by itself, between trials, counts in the total's error.", "surface": "The slab was cut from the bulk crystal, with 7 atomic layers and an H-capped back. The lowest 2 layers and their H are held. The p(2×2) buckling stands in for the real face's closely related c(4×2). For this impact it was repeated sideways, to 2 times the area and thickened by 2.7 Å of its crystal. The cell is Si₁₄₄H₃₂, over 236 Å², and 11.9 Å thick. Here only 64 atoms count as its back, and the rest are free.", "known_errors": "This is one trajectory, and no yield or mean. The first collision changes smoothly with the aim and the energy, but what leaves and what damage stays can change wholly with a shift of a few tenths of an Å, as a real surface's vibrations would bring. The surface is undamaged, where one under a plasma is soon disordered. The electrons stay in their ground state, so an ion's neutralisation energy and any heating of the electrons are left out. Along the part of its path that lies no more than 1 Å outside the slab, Lindhard and Scharff's formula puts the projectile's loss to them at 0.3 eV (under 1% of its energy), which is only a rough guide for so slow an atom. The usual cells' sizes and frictions were tested with the learned potential NEP89 and a ZBL repulsion, on 780 impacts of Ar at 25 to 75 eV on 13 surfaces, against cells of about 800 to 1,500 atoms, which for the amorphous ones were wider but no deeper. The projectile's fate was the same in 97%, and the energy that it kept differed by a mean 0.4% of the impact's. Where either cell lost an atom off its top, both lost as many in about 70%. The counts of broken bonds differed by 28% of their mean. This sort of impact hasn't been checked against measurements.", "depths": "Depths count down from the host's top, which is the highest atom of its own elements in the slab at rest, outside any loose molecule, and are negative above that. Bonds are judged by distance.", "first_atoms_near_the_line_of_flight_in_r²SCAN": [{"atom": "Si", "depth_Å": 0.01, "off_the_line_by_Å": 0.1, "bonded_to": "3 Si", "its_shortest_bond_Å": 2.32}, {"atom": "Si", "depth_Å": 1.45, "off_the_line_by_Å": 1.82, "bonded_to": "4 Si", "its_shortest_bond_Å": 2.33}, {"atom": "Si", "depth_Å": 1.45, "off_the_line_by_Å": 1.99, "bonded_to": "4 Si", "its_shortest_bond_Å": 2.33}, {"atom": "Si", "depth_Å": 4.31, "off_the_line_by_Å": 1.22, "bonded_to": "4 Si", "its_shortest_bond_Å": 2.33}], "outcome_in_r²SCAN": "The Ar is reflected, and keeps 1.11 eV (3.2% of its energy). Nothing else leaves within 459 fs. Once relaxed, atoms of the slab that have moved by over 1 Å: 4 Si (the deepest began 5.5 Å beneath the host's top), of which 3 took a like atom's place. The furthest move is 4.54 Å. Bonds between its remaining atoms that are broken: 11 Si–Si. New ones: 18 Si–Si (2.26 to 2.76 Å).", "the_trajectory_in_r²SCAN": {"fs": 459, "steps": 198, "the_projectile's_greatest_depth_Å": 0.31, "its_closest_approaches_Å": {"Si": 1.44}, "falls_to_a_lower_electronic_state": ["0.15 eV at 89 fs"], "what_came_clear": [{"what": "Ar", "through": "the top", "clear_after_fs": 369, "kinetic_energy_far_away_eV": 1.11, "degrees_from_the_normal": 24, "turned_by_degrees": 156, "cost_of_the_rest_of_its_way_when_taken_out_eV": 0.03}], "greatest_kinetic_energy_of_one_of_the_slab's_atoms_eV": {"Si": {"in_the_trajectory": 28.23, "from_a_head-on_collision_of_two_free_atoms": 33.94}}, "where_the_energy_is_at_the_end_eV": {"the_motion_of_all_that_left": 1.11, "the_motion_of_all_that_stayed": 7.51, "potential_energy": 11.63, "taken_up_by_friction": 14.48, "lost_in_changes_of_electronic_state": 0.15, "lost_by_the_total's_error": 0.12}, "some_steps": {"columns": ["fs", "the projectile's depth, Å", "its kinetic energy, eV", "its nearest atom, Å", "the slab's kinetic energy, eV", "the potential energy, eV"], "rows": [[1.0, -3.77, 34.99, "Si 3.78", 0.0, 0.02], [6.0, -3.12, 34.82, "Si 3.13", 0.0, 0.19], [11.0, -2.47, 33.91, "Si 2.49", 0.01, 1.1], [16.2, -1.82, 31.05, "Si 1.87", 0.22, 3.73], [22.0, -1.19, 13.99, "Si 1.44", 7.41, 13.77], [42.0, -0.58, 0.74, "Si 2.81", 26.42, 7.85], [81.6, -0.11, 0.41, "Si 3.14", 17.22, 17.34], [162.9, 0.3, 0.4, "Si 3.20", 8.6, 21.99], [240.0, -0.08, 0.79, "Si 3.19", 8.09, 18.02], [296.8, -1.08, 1.11, "Si 3.36", 7.66, 16.23], [350.8, -2.25, 1.15, "Si 3.97", 7.72, 14.51], [392.8, null, null, null, 8.07, 13.0], [434.8, null, null, null, 6.57, 13.19]]}}, "the_hardest_collision": {"about": "The step with the greatest force on the projectile, before anything had left. Its potential energy counts from the slab at rest and the projectile far away, and is a single point in each method on r²SCAN's structures. ", "fs": 22.0, "depth_Å": -1.19, "nearest_atom": "Si", "distance_Å": 1.44, "r²SCAN_force_eV_per_Å": 52.9, "the_projectile's_kinetic_energy_eV": 13.99, "potential_energy_eV": {"r²SCAN": 13.77, "r²SCAN+rVV10": 13.63, "PBEsol": 13.24, "RPBE": 14.29, "HSE06": 13.96}, "the_methods'_spread": "1.05 eV, which is 3% of the impact's energy"}, "afterwards": {"about": "The slab was relaxed in r²SCAN to forces of 0.07 eV/Å, which can leave a few tenths of an eV of strain. The lasting energy is that of this slab, and of each atom or group that was taken out, relaxed and at rest, over the untouched slab's and the free projectile's. The other methods' are single points on r²SCAN's structures. One k-point couples the damage to its periodic images, so each method's value includes +1.08 eV, by which a shifted 2×2 mesh changes r²SCAN's on the same structures.", "lasting_energy_eV (negative is downhill)": {"r²SCAN": 5.94, "r²SCAN+rVV10": 5.79, "PBEsol": 4.32, "RPBE": 5.47}, "methods_on_its_sign": "they agree", "starting_places_with_no_like_atom_within_1_Å": "1 Si", "the_furthest_moves_of_over_1_Å": ["Si from 2.19 -2.32 -5.55 to 4.88 -5.02 -8.01", "Si from -0.09 -0.03 -0.01 to 0.86 -0.89 -4.35", "Si from 0.79 -0.92 -4.31 to 2.21 -2.33 -5.57", "Si from 1.47 -1.60 -0.71 to 0.43 -0.14 -0.63"]}, "starting_structure": {"about": "36 atoms at and beneath the first contact, relaxed in r²SCAN. All places are in Cartesian Å, with x and y from the aim, and z from the host's top. The line of flight crosses x = y = 0 at z = -0.01.", "cell": [[10.872, 10.872, 0.0], [-10.872, 10.872, 0.0], [0.0, 0.0, 25.9]], "r²SCAN_gap_on_these_k-points_eV": 0.43, "atoms": ["Si 4.44 0.87 0.00", "Si -1.00 -4.56 0.00", "Si -1.00 6.31 0.00", "Si -6.43 0.87 0.00", "Si -0.09 -0.03 -0.01", "Si -3.97 3.84 -0.70", "Si 1.47 -1.60 -0.71", "Si 2.88 2.43 -0.71", "Si -2.56 -3.00 -0.71", "Si 0.66 -3.66 -1.43", "Si -4.78 1.78 -1.43", "Si 6.10 1.78 -1.43", "Si 3.53 -0.79 -1.44", "Si -1.91 4.65 -1.43", "Si -1.91 -6.22 -1.43", "Si 0.82 1.62 -1.45", "Si -1.75 -0.95 -1.45", "Si 3.69 4.49 -1.45", "Si -4.62 -3.81 -1.45", "Si -0.55 3.14 -2.67", "Si -3.26 0.42 -2.67", "Si 4.89 -2.30 -2.68", "Si 2.17 -5.02 -2.67", "Si 2.18 0.41 -2.98", "Si -0.54 -2.30 -2.98", "Si 4.90 3.13 -2.98", "Si -3.26 -5.02 -2.98", "Si -1.93 1.80 -4.08", "Si 0.84 4.47 -4.08", "Si -4.60 -0.96 -4.08", "Si 3.51 -3.64 -4.08", "Si 0.79 -0.92 -4.31", "Si 3.55 1.75 -4.31", "Si -1.88 -3.68 -4.31", "Si -0.60 0.47 -5.55", "Si 2.19 -2.32 -5.55"]}, "run_times": ["r²SCAN relaxation in VASP (176 atoms): 1,310 s on 32 vCPUs (Intel Xeon).", "single points of a free atom or molecule in VASP, in several spin states (r²SCAN) (1 atoms): 32 s on 16 vCPUs (AMD EPYC).", "a leg of a r²SCAN trajectory in VASP, 5 runs (177 atoms): 4,787 to 7,516 s each on 32 vCPUs (AMD EPYC, Intel Xeon).", "r²SCAN relaxation in VASP, after an impact (176 atoms): 3,293 s on 32 vCPUs (AMD EPYC).", "single points in VASP (r²SCAN, r²SCAN+rVV10, PBEsol, RPBE), 3 runs (176 to 177 atoms): 286 to 493 s each on 32 vCPUs (AMD EPYC, Intel Xeon).", "single points of a free atom or molecule in VASP, in several spin states (r²SCAN, r²SCAN+rVV10, PBEsol, RPBE) (1 atoms): 54 s on 16 vCPUs (AMD EPYC).", "single point in VASP (r²SCAN), 2 runs (176 atoms): 507 to 540 s each on 32 vCPUs (Intel Xeon).", "r²SCAN single point in VASP, with Bader's charges by critic2 (176 atoms): 283 s on 32 vCPUs (AMD EPYC).", "single points in VASP (r²SCAN, HSE06), 2 runs (176 to 177 atoms): 926 to 1,723 s each on 32 vCPUs (AMD EPYC).", "single points of a free atom or molecule in VASP, in several spin states (r²SCAN, HSE06) (1 atoms): 52 s on 16 vCPUs (AMD EPYC)."]}